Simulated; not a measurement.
{"property": "how strain changes a point defect's energies", "host": "bixbyite In2O3", "formula": "In2O3", "defect": "F on a site of O paired with N on a site of O", "symbol": "F_O–N_O", "method": "Plane-wave PAW DFT, in a supercell of 160 sites with one k-point away from Γ, Gaussian smearing of 0.01 eV and no symmetry, at 0 K and without vibrations, dispersion or spin–orbit coupling. Each charge starts from its own lowest site, structure and spin, which a search of many sites, rebonded shapes and random moves had found in r²SCAN and HSE06, without strain and with an older build. HSE06 relaxed the atoms to 0.005 eV/Å without strain, and to 0.01 at each strain of the series. DD-r²SCAN and r²SCAN each moved the atoms again, without strain. Each method has its own lattice and elastic constants, and its cutoff's middle is 510 eV in HSE06, 570 eV in DD-r²SCAN and 570 eV in r²SCAN. DD-r²SCAN is a dielectric-dependent global hybrid on r²SCAN, whose 23.2% of exact exchange is the inverse of r²SCAN's optical permittivity. Each relaxed cell was searched for lower electronic states, with an open shell's net spin held. A strained one starts from the unstrained structure and magnetic order, so another form may come lower under strain. Dipoles come from the stress less the perfect supercell's, averaged over the defect's own symmetry. Charged formation energies have Kumagai and Oba's correction, with r²SCAN's static permittivity and its slope in the strain. Their dipoles take the band edge's own slope, in place of the program's estimated offset.", "known_error": "Against measurements, and as a share of their mean size, HSE06 missed the volumes of 12 dopants in Si, Ge, GaAs and diamond by 20% on average, the pressure shifts of 16 levels in Si, Ge, GaAs and InP by 19%, and the traceless dipoles of 6 defects in Si and diamond by 26%, with every clear sign right. Most of those levels' shifts are largely the band's own. No other host was checked, and so no oxide or nitride.", "definitions": "Strain and stress are positive in tension. The conventional cell's a lies along x and its b in the plane of x and y, and tensors are listed as xx, yy, zz, yz, xz and xy. The elastic dipole is minus the formation energy's slope in the strain, with the atoms' chemical potentials fixed. The relaxation volume is that energy's slope in the pressure, where 1 Å³ is 6.24 meV/GPa. It's the crystal's change of volume at a fixed number of sites. An atom's listed neighbours are only its nearest, and may leave out bonds that are over about a tenth longer. A charged defect's values depend on where its electrons go, and have the Fermi level tied to the valence band's top unless they name the conduction band. Where a strain splits either edge, dipoles and slopes take its mean, while the series takes the highest valence state and the lowest conduction one. Under biaxial strain the crystal is a film on the named plane with a free face, and under uniaxial stress a bar along the named direction with free sides, both by linear elasticity. Slopes are for the printed orientation under each equivalent plane or direction. The series takes at each sign the one that lowers the energy most, as if the defect could turn. Each charge is oriented and turned by itself, so the difference of two charges' printed slopes needn't be a level's. The values hold only for the printed form and its copies under the host's symmetry. Any form on an unlike site or along an unlike bond wasn't strained, though it can lie close in energy and have slopes of the other sign.", "notes": ["At the charge +2: In the search this pair lay above its separated parts at every Fermi level, so it isn't bound, and would last only while they can't move.", "By the search it can also take the charge +3, +4 and +5, at which it wasn't strained.", "All the methods share a supercell and k-point that needn't have the host's symmetry. Where an unpaired electron has nearly equal orbitals to choose from, that can pick one or turn the dipole."], "host_crystal": {"space_group": "Ia-3", "a_b_c_Å": {"HSE06": [10.139, 10.139, 10.139], "DD-r²SCAN": [10.079, 10.079, 10.079], "r²SCAN": [10.157, 10.157, 10.157]}, "volume_per_atom_Å3": {"HSE06": 13.03, "DD-r²SCAN": 12.8, "r²SCAN": 13.1}, "bulk_modulus_GPa": {"HSE06": 171, "DD-r²SCAN": 186, "r²SCAN": 169}, "elastic_constants_in_HSE06_GPa": {"C11": 260, "C12": 127, "C44": 67}, "band_gap_eV": {"HSE06": 2.64, "DD-r²SCAN": 3.67, "r²SCAN": 1.67}, "gap_under_pressure_meV_per_GPa": {"HSE06": 37.1, "DD-r²SCAN": 35.6, "r²SCAN": 33.7}, "dipole_to_add_per_unit_charge_for_the_conduction_band_in_HSE06_eV": [6.3, 6.3, 6.3, 0.0, 0.0, 0.0]}, "states": [{"charge": 2, "net_spin_μB": 0, "structure_in_HSE06": {"point_group_within_0.1_Å": "1", "in_words": "One N has 1 O at 1.55 Å and 3 In at 2.15 to 2.23 Å, and lies 0.71 Å from a site of O, which in the perfect crystal has 4 neighbours at a mean 2.18 Å. One F has 4 In at 2.21 to 2.47 Å, and lies 0.18 Å from a site of O, which in the perfect crystal has 4 neighbours at a mean 2.18 Å. The host's other largest moves are O by 0.85 Å.", "nearest_atoms_Å": ["N -1.31 -0.50 0.35", "F 1.31 0.50 -0.35", "O -1.22 -1.66 1.38", "In -3.32 -1.07 0.86", "In 2.35 1.45 -2.05", "In -0.34 1.34 1.07", "In -0.29 -0.90 -1.59", "In 2.06 -1.23 1.01"]}, "Bader_charges_and_volumes_in_HSE06": "N -0.93 e and 12.9 Å³; F -0.82 e and 12.6 Å³; the perfect host's In +1.97 e and 12.1 Å³; the perfect host's O -1.32 e and 13.6 Å³", "elastic_dipole_eV": {"HSE06": [12.0, 3.0, 2.4, 2.3, 0.6, -2.1], "DD-r²SCAN": [12.2, 2.9, 2.2, 2.5, 0.5, -1.8], "r²SCAN": [12.0, 3.2, 2.6, 2.3, 0.4, -1.7]}, "relaxation_volume_Å3": {"HSE06": 5.4, "DD-r²SCAN": 5.0, "r²SCAN": 5.6}, "relaxation_volume_with_the_Fermi_level_at_the_conduction_band_Å3": {"HSE06": 17.3, "DD-r²SCAN": 16.4, "r²SCAN": 16.4}, "slopes_of_the_formation_energy": {"meV_per_%_of_biaxial_strain": {"(0 0 1)": {"HSE06": -126, "DD-r²SCAN": -129, "r²SCAN": -126}, "(0 1 0)": {"HSE06": -114, "DD-r²SCAN": -115, "r²SCAN": -114}, "(1 0 0)": {"HSE06": 64, "DD-r²SCAN": 72, "r²SCAN": 62}}, "meV_per_%_of_strain_under_uniaxial_stress": {"[1 1 0]": {"HSE06": -15, "DD-r²SCAN": -20, "r²SCAN": -21}, "[1 -1 0]": {"HSE06": -70, "DD-r²SCAN": -69, "r²SCAN": -65}, "[1 0 -1]": {"HSE06": -31, "DD-r²SCAN": -33, "r²SCAN": -34}, "[1 0 1]": {"HSE06": -46, "DD-r²SCAN": -46, "r²SCAN": -44}, "[0 1 -1]": {"HSE06": 52, "DD-r²SCAN": 58, "r²SCAN": 51}, "[0 1 1]": {"HSE06": -9, "DD-r²SCAN": -8, "r²SCAN": -9}}}}, {"charge": 1, "net_spin_μB": 1, "structure_in_HSE06": {"point_group_within_0.04_Å": "1", "in_words": "One N has 3 In at 2.11 to 2.21 Å, and lies 0.23 Å from a site of O, which in the perfect crystal has 4 neighbours at a mean 2.18 Å. One F has 4 In at 2.27 to 2.37 Å and 1 N at 2.71 Å, and lies on a site of O, which in the perfect crystal has 4 neighbours at a mean 2.18 Å. The largest moments, in μB, are 0.75 on N.", "nearest_atoms_Å": ["N -1.01 -0.90 0.01", "F 1.02 0.90 -0.01", "In -0.12 -0.08 -1.72", "In -0.38 -2.57 1.29", "In -2.60 -0.03 1.27", "In 2.56 -0.05 1.38", "In 0.23 2.61 1.38", "In 2.52 2.21 -1.29"]}, "Bader_charges_and_volumes_in_HSE06": "N -1.16 e and 15.1 Å³; F -0.82 e and 12.3 Å³", "elastic_dipole_eV": {"HSE06": [5.0, 4.1, 6.2, 1.1, 2.2, 0.3], "DD-r²SCAN": [5.2, 4.3, 6.5, 1.0, 2.0, 0.4], "r²SCAN": [5.0, 4.0, 5.7, 0.7, 1.8, 0.3]}, "relaxation_volume_Å3": {"HSE06": 4.8, "DD-r²SCAN": 4.6, "r²SCAN": 4.6}, "relaxation_volume_with_the_Fermi_level_at_the_conduction_band_Å3": {"HSE06": 10.7, "DD-r²SCAN": 10.3, "r²SCAN": 10.0}, "slopes_of_the_formation_energy": {"meV_per_%_of_biaxial_strain": {"(0 0 1)": {"HSE06": -31, "DD-r²SCAN": -29, "r²SCAN": -33}, "(0 1 0)": {"HSE06": -72, "DD-r²SCAN": -73, "r²SCAN": -67}, "(1 0 0)": {"HSE06": -53, "DD-r²SCAN": -55, "r²SCAN": -46}}, "meV_per_%_of_strain_under_uniaxial_stress": {"[1 1 0]": {"HSE06": -15, "DD-r²SCAN": -15, "r²SCAN": -16}, "[1 -1 0]": {"HSE06": -6, "DD-r²SCAN": -5, "r²SCAN": -7}, "[1 0 -1]": {"HSE06": 4, "DD-r²SCAN": 2, "r²SCAN": 1}, "[1 0 1]": {"HSE06": -53, "DD-r²SCAN": -52, "r²SCAN": -46}, "[0 1 -1]": {"HSE06": -3, "DD-r²SCAN": -6, "r²SCAN": -6}, "[0 1 1]": {"HSE06": -33, "DD-r²SCAN": -32, "r²SCAN": -26}}}}, {"charge": 0, "net_spin_μB": 0, "structure_in_HSE06": {"point_group_within_0.1_Å": "1", "in_words": "One N has 4 In at 2.12 to 2.17 Å, and lies on a site of O, which in the perfect crystal has 4 neighbours at a mean 2.18 Å. One F has 3 In at 2.24 to 2.28 Å, 1 In at 2.54 Å and 1 O at 2.68 Å, and lies 0.24 Å from a site of O, which in the perfect crystal has 4 neighbours at a mean 2.18 Å.", "nearest_atoms_Å": ["F 0.09 0.27 1.41", "N -0.09 -0.26 -1.41", "In -1.47 -1.10 -0.04", "In 1.13 1.16 -0.41", "In 1.38 -1.38 -2.46", "In -1.42 1.09 -2.47", "In -1.54 1.14 2.67", "In 0.77 -1.50 2.69", "O -0.49 -0.23 3.98"]}, "Bader_charges_and_volumes_in_HSE06": "N -1.54 e and 15.0 Å³; F -0.83 e and 12.5 Å³", "elastic_dipole_eV": {"HSE06": [3.9, 4.8, 4.7, -0.4, -0.8, 0.3], "DD-r²SCAN": [4.1, 5.0, 4.7, -0.3, -0.8, 0.2], "r²SCAN": [3.8, 4.6, 4.4, -0.3, -0.8, 0.3]}, "relaxation_volume_Å3": {"HSE06": 4.2, "DD-r²SCAN": 4.0, "r²SCAN": 4.0}, "slopes_of_the_formation_energy": {"meV_per_%_of_biaxial_strain": {"(0 0 1)": {"HSE06": -42, "DD-r²SCAN": -43, "r²SCAN": -40}, "(0 1 0)": {"HSE06": -38, "DD-r²SCAN": -38, "r²SCAN": -35}, "(1 0 0)": {"HSE06": -57, "DD-r²SCAN": -55, "r²SCAN": -52}}, "meV_per_%_of_strain_under_uniaxial_stress": {"[1 1 0]": {"HSE06": -18, "DD-r²SCAN": -18, "r²SCAN": -17}, "[1 -1 0]": {"HSE06": -10, "DD-r²SCAN": -12, "r²SCAN": -10}, "[1 0 -1]": {"HSE06": -23, "DD-r²SCAN": -24, "r²SCAN": -22}, "[1 0 1]": {"HSE06": -3, "DD-r²SCAN": -2, "r²SCAN": -2}, "[0 1 -1]": {"HSE06": -25, "DD-r²SCAN": -24, "r²SCAN": -22}, "[0 1 1]": {"HSE06": -13, "DD-r²SCAN": -15, "r²SCAN": -13}}}}], "levels": [{"transition": "(+2/+1)", "notes": ["These charges' lowest forms are different centres, on unlike sites, along unlike axes or with their parts exchanged. So this level and its shifts hold only if the defect can move from one to the other."], "above_the_valence_band_eV": {"HSE06": 1.32, "DD-r²SCAN": 1.51, "r²SCAN": 0.41}, "growth_of_its_distance_from_the_valence_band_meV_per_GPa": {"HSE06": -4, "DD-r²SCAN": -3, "r²SCAN": -6}, "growth_of_its_distance_from_the_conduction_band_meV_per_GPa": {"HSE06": 41, "DD-r²SCAN": 38, "r²SCAN": 40}}, {"transition": "(+1/0)", "notes": ["These charges' lowest forms are different centres, on unlike sites, along unlike axes or with their parts exchanged. So this level and its shifts hold only if the defect can move from one to the other."], "above_the_valence_band_eV": {"HSE06": 1.36, "DD-r²SCAN": 1.97, "r²SCAN": 0.71}, "growth_of_its_distance_from_the_valence_band_meV_per_GPa": {"HSE06": -4, "DD-r²SCAN": -4, "r²SCAN": -4}, "growth_of_its_distance_from_the_conduction_band_meV_per_GPa": {"HSE06": 41, "DD-r²SCAN": 39, "r²SCAN": 37}}], "agreement_of_the_methods": "Each of the defect's volumes and slopes has 3 methods. Of the 31 that aren't close to zero, they agree on every sign, and their range is a median 8% of the largest size. They agree on the order of the charges' volumes.", "series_in_HSE06": {"hydrostatic_pressure": {"volume_change_%": [-1.5, 0.0, 1.5], "pressure_GPa": [2.66, 0.0, -2.47], "band_gap_eV": [2.734, 2.637, 2.543], "charge_+2": {"change_in_formation_energy_meV": [86, 0, -86], "the_same_at_the_conduction_band_meV": [279, 0, -275], "mean_distance_from_N_to_its_1_nearest_O_Å": [1.549, 1.551, 1.553], "mean_distance_from_F_to_its_4_nearest_In_Å": [2.32, 2.333, 2.346]}, "charge_+1": {"change_in_formation_energy_meV": [76, 0, -76], "the_same_at_the_conduction_band_meV": [173, 0, -170], "mean_distance_from_N_to_its_3_nearest_In_Å": [2.162, 2.172, 2.181], "mean_distance_from_F_to_its_4_nearest_In_Å": [2.303, 2.315, 2.327]}, "charge_0": {"change_in_formation_energy_meV": [67, 0, -67], "mean_distance_from_N_to_its_4_nearest_In_Å": [2.123, 2.134, 2.144], "mean_distance_from_F_to_its_3_nearest_In_Å": [2.253, 2.267, 2.28]}, "(+2/+1)_between_different_centres_above_the_valence_band_eV": [1.308, 1.317, 1.328], "(+1/0)_between_different_centres_above_the_valence_band_eV": [1.347, 1.357, 1.365]}, "biaxial_strain_on_(0 0 1)_unless_another_is_named": {"strain_%": [-2.0, -1.0, 0.0, 1.0, 2.0], "stress_GPa": [-5.54, -2.7, 0.0, 2.56, 4.99], "volume_change_per_unit_strain": 1.02, "band_gap_eV": [2.72, 2.685, 2.637, 2.558, 2.467], "rise_of_the_valence_top_beyond_its_mean_slope_meV": [38, 15, 0, 13, 33], "charge_+2": {"plane": ["(1 0 0)", "(1 0 0)", null, "(0 0 1)", "(0 0 1)"], "change_in_formation_energy_meV": [-73, -38, 0, -104, -201], "the_same_at_the_conduction_band_meV": [92, 57, 0, -263, -542], "mean_distance_from_N_to_its_1_nearest_O_Å": [1.542, 1.547, 1.551, 1.55, 1.547], "mean_distance_from_F_to_its_4_nearest_In_Å": [2.314, 2.323, 2.333, 2.34, 2.348]}, "charge_+1": {"plane": ["(0 0 1)", "(0 0 1)", null, "(0 1 0)", "(0 1 0)"], "change_in_formation_energy_meV": [79, 41, 0, -64, -131], "the_same_at_the_conduction_band_meV": [161, 88, 0, -144, -301], "mean_distance_from_N_to_its_3_nearest_In_Å": [2.163, 2.168, 2.172, 2.179, 2.186], "mean_distance_from_F_to_its_4_nearest_In_Å": [2.308, 2.312, 2.315, 2.325, 2.337]}, "charge_0": {"plane": ["(0 1 0)", "(0 1 0)", null, "(1 0 0)", "(1 0 0)"], "change_in_formation_energy_meV": [70, 37, 0, -58, -119], "mean_distance_from_N_to_its_4_nearest_In_Å": [2.117, 2.125, 2.134, 2.139, 2.144], "mean_distance_from_F_to_its_3_nearest_In_Å": [2.249, 2.258, 2.267, 2.278, 2.291]}, "(+2/+1)_between_different_centres_above_the_valence_band_eV": [1.469, 1.396, 1.317, 1.357, 1.387], "(+1/0)_between_different_centres_above_the_valence_band_eV": [1.347, 1.352, 1.357, 1.363, 1.369], "notes": ["At -2%, -1% and +2%, the two levels of the charge +1 are in reverse order, so these forms give it no stable range there, though another of its centres might."]}, "uniaxial_stress_along_[1 1 0]_unless_another_is_named": {"strain_%": [-1.0, 0.0, 1.0], "stress_GPa": [-1.81, 0.0, 1.74], "volume_change_per_unit_strain": 0.35, "band_gap_eV": [2.654, 2.637, 2.612], "rise_of_the_valence_top_beyond_its_mean_slope_meV": [5, 0, 3], "charge_+2": {"direction": ["[0 1 -1]", null, "[1 -1 0]"], "change_in_formation_energy_meV": [-42, 0, -67], "the_same_at_the_conduction_band_meV": [-9, 0, -118], "mean_distance_from_N_to_its_1_nearest_O_Å": [1.55, 1.551, 1.546], "mean_distance_from_F_to_its_4_nearest_In_Å": [2.329, 2.333, 2.334]}, "charge_+1": {"direction": ["[1 0 -1]", null, "[1 0 1]"], "change_in_formation_energy_meV": [0, 0, -52], "the_same_at_the_conduction_band_meV": [17, 0, -77], "mean_distance_from_N_to_its_3_nearest_In_Å": [2.163, 2.172, 2.167], "mean_distance_from_F_to_its_4_nearest_In_Å": [2.314, 2.315, 2.321]}, "charge_0": {"direction": ["[1 0 1]", null, "[0 1 -1]"], "change_in_formation_energy_meV": [2, 0, -25], "mean_distance_from_N_to_its_4_nearest_In_Å": [2.132, 2.134, 2.135], "mean_distance_from_F_to_its_3_nearest_In_Å": [2.272, 2.267, 2.276]}, "(+2/+1)_between_different_centres_above_the_valence_band_eV": [1.36, 1.317, 1.333], "(+1/0)_between_different_centres_above_the_valence_band_eV": [1.358, 1.357, 1.383], "notes": ["At -1%, the two levels of the charge +1 are in reverse order, so these forms give it no stable range there, though another of its centres might."]}}, "run_times": ["HSE06 relaxation and search for lower states of the perfect supercell, in the DFT code (160 atoms): 33 s on one H200.", "HSE06 relaxation and search for lower states, in the DFT code, 3 runs (160 atoms): 33 to 39 s each on one H200.", "HSE06 relaxations and searches for lower states under strain of the perfect supercell, in the DFT code (160 atoms): 53 s on one H100.", "HSE06 relaxations and searches for lower states under strain of the perfect supercell, in the DFT code, 7 runs (160 atoms): 51 to 116 s each on one H200.", "HSE06 relaxations and searches for lower states under strain, in the DFT code, 3 runs (160 atoms): 199 to 242 s each on one H200.", "DD-r²SCAN relaxation and search for lower states of the perfect supercell, in the DFT code (160 atoms): 50 s on one H100.", "DD-r²SCAN relaxation and search for lower states, in the DFT code, 3 runs (160 atoms): 40 to 51 s each on one H200.", "r²SCAN relaxation and search for lower states of the perfect supercell, in the DFT code (160 atoms): 91 s on 16 vCPUs (AMD EPYC).", "r²SCAN relaxation and search for lower states, in the DFT code, 3 runs (160 atoms): 77 to 137 s each on 16 vCPUs (AMD EPYC, Intel Xeon)."]}